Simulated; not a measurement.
{"property": "ideal shear strength", "host": "TiAl3", "host_structure": "D0₂₂", "load": "shear on (0 0 1) along [1 1 0]", "series": ["Ideal strengths of D0₂₂ TiAl3", "The ideal strength of D0₂₂ crystals in shear on (0 0 1) along [1 1 0]"], "definition": "The crystal's (0 0 1) planes, whose normal is z, are sheared evenly towards [1 1 0], which is x, with its atoms and the other five stresses relaxed. The ideal strength is the first peak of the true stress against the engineering strain, along a path that keeps the cell's periodicity and the symmetry that the load leaves. It is an upper bound for a crystal with no defects, and real ones usually fail far below it.", "method": "r²SCAN, PBEsol and RPBE each relaxed the crystal and followed its own path, in VASP 6.6.1 (a patched build), in a cell of 4 atoms with 3,087 k-points and Methfessel–Paxton smearing of 0.2 eV. All values are from plane waves to 600 eV and the PAW datasets Ti_sv_GW and Al. Stresses were corrected for the basis's Pulay stress. An optimiser of ours relaxed whatever the load's symmetry leaves free, until what was left should change the stress by about 1% or 0.02 GPa, though a point, even the peak, can be some 6% high where the crystal is about to give way. The highest point was then nudged, within that symmetry, and relaxed again more tightly. A fall of under 2% or 0.12 GPa isn't counted as a peak. The peak is the highest calculated point, so its strain can be off by half a step, and its stress can be about 2% low. The runs had no spin, and at the highest stress a start from parallel moments found no lower state. r²SCAN's path was tested near its highest stress, and further back if it was unstable there. The test took the phonons by finite displacements (Phonopy), at the 8 wavevectors of a supercell of 32 atoms with 128 k-points, and long waves in every direction from the elastic constants under that stress. It misses instabilities at other wavevectors, and any that has healed by that strain. Wavevectors are in the conventional cell's reciprocal vectors. There is no spin–orbit coupling, zero-point motion or temperature.", "known_errors": "On the cases calculated so far, the main method missed its check against published measurements, most of them taken from abstracts or at second hand: a crystal's lowest limit in shear differed from the stress at an indenter's first pop-in by 38% (1.9 GPa) at the median of 22 crystals, and was the higher in 12, and the order was right in 83% of the pairs whose measurements differ by over 30%. In a sample of cases, a finer k-mesh with less smearing moved most peaks by under 1%, but several metals' by up to 7%. Where a curve pauses, the mesh can also decide whether that pause counts as the first peak, and so change the value severalfold. Single points in a second code, our DFT code, on the same structures gave most peak stresses within 2%, and all over 1 GPa within 6%. A metal's first slope is less certain than its peak. ", "peak_stress_GPa": {"r2SCAN": 16.9, "PBEsol": 15.9, "RPBE": 14.2}, "agreement": "The methods span 2.7 GPa, or 17% of their mean size.", "strain_at_the_peak_percent": {"r2SCAN": 22.8, "PBEsol": 22.8, "RPBE": 22.7}, "how_the_path_ends": {"r2SCAN, PBEsol and RPBE": "The stress passes through a smooth peak."}, "earlier_instability": "In r²SCAN the path becomes unstable at about 20.5% strain and 16.4 GPa, which is 97% of its highest stress, by a soft phonon at q = (0.5, -0.5, 0). Beyond that the crystal would leave this path. It may fail there, or turn into a less symmetric form that carries more, which wasn't followed.", "peak_stress_over_modulus_under_this_load_r2SCAN": 0.161, "unstrained_crystal": {"space_group": "I4/mmm (139)", "conventional_cell_to_which_the_indices_refer": {"r2SCAN": {"a_ang": 3.821, "c_ang": 8.559}, "PBEsol": {"a_ang": 3.817, "c_ang": 8.558}, "RPBE": {"a_ang": 3.872, "c_ang": 8.676}}, "modulus_under_this_load_from_the_elastic_constants_r2SCAN_GPa": 105, "the_same_from_a_parabola_through_the_path's_first_three_points_r2SCAN_GPa": 105, "structure_r2SCAN": {"cell_ang": [[0.0, 2.702, 4.28], [0.0, -2.702, 4.28], [2.702, 0.0, -4.28]], "atoms_ang": ["Ti 0.000 0.000 0.000", "Al 0.000 0.000 4.280", "Al 1.351 1.351 2.140", "Al 1.351 -1.351 2.140"]}}, "path_r2SCAN": {"columns": ["strain_percent", "stress_GPa", "energy_meV_per_atom", "volume_change_percent", "strain_along_z_percent", "the_Ti–Al_bond_that_stretches_most_ang"], "rows": ["0.0 | 0.0 | 0.0 | 0.0 | 0.0 | 2.869", "1.4 | 1.47 | 1.0 | 0.0 | 0.0 | 2.884", "3.5 | 3.66 | 6.3 | 0.1 | 0.1 | 2.909", "7.0 | 7.2 | 24.9 | 0.5 | 0.4 | 2.954", "10.5 | 10.3 | 55.1 | 1.0 | 1.0 | 3.003", "14.0 | 12.9 | 95.1 | 1.8 | 1.7 | 3.057", "17.5 | 15.0 | 143.0 | 2.7 | 2.5 | 3.113", "21.0 | 16.6 | 197.4 | 3.8 | 3.4 | 3.171", "22.8 | 16.9 | 226.0 | 4.4 | 3.9 | 3.201", "24.5 | 16.7 | 254.6 | 5.0 | 4.5 | 3.232", "28.0 | 15.6 | 308.8 | 6.3 | 5.7 | 3.294"]}, "tests_of_stability_r2SCAN": {"columns": ["strain_percent", "lowest_phonon", "stiffness_of_the_softest_long_wave_GPa"], "rows": ["14.0 | 3.14 THz at q = (0.5, 0.5, 0) | 33.7", "17.5 | 2.13 THz at q = (0.5, -0.5, 0) | 25.5", "21.0 | 0.89i THz at q = (0.5, -0.5, 0) | 17.2"]}, "path_PBEsol_strain_percent_and_stress_GPa": "0.0 0.0; 1.4 1.38; 3.5 3.43; 7.0 6.75; 10.5 9.69; 14.0 12.1; 17.5 14.1; 21.0 15.6; 22.8 15.9; 24.5 15.7; 28.0 14.7", "path_RPBE_strain_percent_and_stress_GPa": "0.0 0.0; 1.4 1.25; 3.5 3.1; 7.0 6.07; 10.5 8.72; 14.0 10.9; 17.5 12.7; 21.0 14.0; 22.7 14.2; 24.5 14.0; 28.0 13.1", "at_the_highest_stress_r2SCAN": {"space_group": "C2/m (12)", "stresses_xx_yy_zz_yz_xz_xy_GPa_tension_positive": [0.01, 0.01, 0.0, 0.0, 16.9, 0.0], "bonds_in_the_cell_with_their_lengths_unstrained_and_here_ang": ["4 Ti–Al: 2.87 to 3.20", "4 Al–Al: 2.87 to 3.18", "1 Al–Al: 2.70 to 2.77", "2 Ti–Al: 2.70 to 2.71", "2 Ti–Al: 2.70 to 2.70", "2 Al–Al: 2.70 to 2.70", "1 Al–Al: 2.70 to 2.65", "4 Al–Al: 2.87 to 2.76", "4 Ti–Al: 2.87 to 2.73"], "structure": {"cell_ang": [[0.974, 2.713, 4.448], [0.974, -2.713, 4.448], [1.729, 0.0, -4.448]], "atoms_ang": ["Ti 0.000 0.000 0.000", "Al 0.974 0.000 4.448", "Al 1.838 1.386 2.224", "Al 1.838 -1.386 2.224"]}}, "run_times": ["r²SCAN relaxation of the crystal, in VASP (4 atoms): 1,099 s on 16 vCPUs (AMD EPYC).", "r²SCAN relaxations along the path, in VASP, 3 runs (4 atoms): 741 to 1,504 s each on 16 vCPUs (AMD EPYC).", "r²SCAN single point at the peak, and a trial of moments, in VASP (4 atoms): 1,241 s on 16 vCPUs (AMD EPYC).", "r²SCAN phonons and stiffness of the unstrained crystal, in VASP (32 atoms): 3,441 s on 32 vCPUs (AMD EPYC).", "r²SCAN phonons and stiffness of the strained crystal, in VASP, 3 runs (32 atoms): 7,827 to 10,119 s each on 32 vCPUs (AMD EPYC).", "PBEsol relaxation of the crystal, in VASP (4 atoms): 74 s on 16 vCPUs (AMD EPYC).", "PBEsol relaxations along the path, in VASP (4 atoms): 1,273 s on 16 vCPUs (AMD EPYC).", "RPBE relaxation of the crystal, in VASP (4 atoms): 87 s on 16 vCPUs (AMD EPYC).", "RPBE relaxations along the path, in VASP (4 atoms): 989 s on 16 vCPUs (AMD EPYC)."]}